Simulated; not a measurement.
{"formula": "Fr2LiGdI6", "space_group": "Fm-3m", "property": "orbital make-up of the electronic states", "method": {"name": "r²SCAN+rVV10, with Löwdin's projections of the states", "program": "our DFT code", "known_error": "In our tests on 61 crystals, our DFT code and VASP agreed within 0.05 eV on a centre and 1 point on a share nine times in ten, but another choice of orbitals often changes a share by 10 to 60% of itself, and typically moves a centre by 0.1 eV, or by 0.3 for an early metal's d and 0.7 for a metal's p."}, "notes": ["Our DFT code projects the states on free atoms' orbitals, made orthogonal by Löwdin's method, and our own script averages over energy, so counts and shares are approximate.", "A shell's centre is the mean energy of the middle 80% of its filled states, over all its element's atoms, and its marks are the means around their 10% and 90% points. Its count includes its share of the bonds, so a formally empty shell has one too.", "r²SCAN puts Gd's filled 4f states about 3 eV too high, and its empty ones too low.", "Energies are from the valence-band top, and states are counted down to −12 eV, or −17 for Gd 5d and I 5p. A shell may have gaps between its marks, so its centre is a mean and needn't be a level. Weight in a distant band can pull a mark far out, and the centre too.", "The shares of the highest filled and the lowest empty state are means over any states that are degenerate with them. Those within 0.3 eV can differ, since a flatter band nearby can outweigh that state.", "The rest of the states lies in shells that aren't named, such as most elements' outer s, or in no orbital, as between the atoms. Most metals' empty p shells aren't projected on, so their neighbours' counts and shares take in part of that weight.", "The d shell of Gd is wide enough to take in part of the neighbours' states, so its weight in the filled states can be too high.", "These states are calculated without spin–orbit coupling, which would split Gd 4f and I 5p.", "The remaining notes are on the crystal's structure and ground state.", "Nearly all the compounds of Fr from which the hull is built are copies of like elements' compounds, so a missing competing phase is likelier than usual.", "The gap of a halide in r²SCAN+rVV10 is typically 25 to 35% too narrow, by our tests.", "With spin–orbit coupling a gap in r²SCAN+rVV10 is usually too narrow, so it needn't be nearer the real one than the gap without.", "r²SCAN+rVV10 can choose the wrong magnetic order, or give one to a crystal that really has none."], "caution": "The crystal's structure or ground state is in some doubt; see the notes after the results.", "structure": {"cell": {"a": 11.939}, "sites": [["Fr", "8c", 0.25, 0.25, 0.25], ["Li", "4a", 0, 0, 0], ["Gd", "4b", 0.5, 0.5, 0.5], ["I", "24e", 0.2467, 0, 0]], "relaxed_in": "r²SCAN+rVV10", "starting_structure": "a guess, made by putting other elements into another crystal's structure, with its cell estimated from like compounds, by learned potentials and a fit to DFT's volumes"}, "values": {"filled_shells": {"Gd 5d": {"electrons_per_atom": 1.9, "centre_eV": null, "lower_mark_eV": null, "upper_mark_eV": -1.1}, "Gd 4f": {"electrons_per_atom": 7.1, "centre_eV": -4.54, "lower_mark_eV": -4.6, "upper_mark_eV": -4.5}, "I 5p": {"electrons_per_atom": 5.5, "centre_eV": -1.28, "lower_mark_eV": -2.5, "upper_mark_eV": -0.3}}, "shares_within_0.3_eV_of_the_valence_band_top_percent": {"I 5p": 99, "the rest": 1}, "shares_within_0.3_eV_of_the_conduction_band_bottom_percent": {"Gd 4f": 98, "I 5p": 1, "the rest": 1}, "shares_of_the_highest_filled_state_percent": {"I 5p": 100}, "shares_of_the_lowest_empty_state_percent": {"Gd 4f": 99, "the rest": 1}, "other_spins_edge_below_the_valence_band_top_eV": 0.01, "other_spins_edge_above_the_conduction_band_bottom_eV": 0.7, "top_and_bottom_have_opposite_spins": true}, "ground_state": {"method": "r²SCAN+rVV10", "program": "our DFT code", "energy_above_hull_meV_per_atom": 0, "magnetic_order": "ferromagnetic", "kind_of_order_is_decided_in_this_method": false}, "notes_on_the_results": {"notes": ["Part of Gd 5d lies far down, among the s bands, which pull its lower mark down to −10.6 eV, and can pull its centre too, which comes out at −2.61 eV, so neither is given as a value.", "The remaining notes are on the crystal's structure and ground state.", "The magnetic order is undecided, since the lowest states are too close to rank with confidence. The spins lie 8.4 Å or more apart and hardly couple, so they would be paramagnetic at all but the lowest temperatures."]}, "run_times": {"this_property": ["Our DFT code, r²SCAN+rVV10 single point with density of states (10 atoms, 4×4×4 k-mesh, 8×8×8 k-mesh for the density of states, spin-polarised): 60 s on 16 vCPUs (Intel Xeon)."]}}